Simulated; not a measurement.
{"subject": "Diffusion of O along the Σ5 (310)[001] symmetric tilt boundary of Nb (bcc)", "series": ["Solutes and the host's own atoms diffusing along the Σ5 (310)[001] symmetric tilt boundary of Nb (bcc), in which the moving element changes", "Diffusion of O along grain boundaries of Nb (bcc), in which the boundary changes", "Diffusion of O along the Σ5 (310)[001] symmetric tilt boundary of metals, in which the host changes"], "method": "Plane-wave PAW r²SCAN, at a cutoff of 540 eV, with no spin–orbit coupling, zero-point energy, tunnelling or entropy. The periodic cell has 140 sites and one defect, 9.8 Å from its images. Its size is fixed, as are the atoms at its second boundary, 14.8 Å away. The perfect crystal's cell has 128 sites, and meshes that are about as dense. A learned potential proposed the defect's forms and the hops between them, some of several atoms at once, within about 4.5 Å of the boundary. An optimiser of ours then relaxed on r²SCAN's forces the forms that might be lowest, and the forms and saddles of the lowest routes, aiming at 0.03 eV/Å, on 4 k-points and with a Gaussian smearing of 0.25 eV. Those runs had no spin. Hops in which atoms pass from site to site in a ring round the cell were left out. Each relaxed hop was traced from end to end, in steps that move no atom by more than about 1 Å, so a short one may have no points but its ends and its top. No frequencies were calculated. Each energy is a single point on 22 k-points, with a search for lower electronic states, extrapolated from a smearing of 0.15 eV. There the program solves a few k-points and interpolates to the rest, and the search's trials take a coarser mesh. The other methods are such single points on r²SCAN's deciding structures, on 22 k-points, scaled to their own volume of Nb: PBEsol (510 eV, lengths × 0.99) and RPBE (510 eV, lengths × 1.0079). Lengths, charges and moments are r²SCAN's. A route is a chain of hops that carries O on without end, at least partly along the named direction, and its migration barrier is its highest point over that defect's lowest form. Each activation energy counts from the lowest state in its own cell, so where the boundary binds the mover it can have a higher one than the crystal and still carry more. An activation energy adds the cost of forming that defect from the lowest state of O in the same cell, with the host's atoms taken from or given to the perfect crystal. O was made to travel only as an interstitial.", "known_errors": "In random cases without a gap, a second search, twice as hard and on another potential, changed the easiest direction's value by 0.03 eV on average (2% of the mean value), and by over 0.1 eV in 4 of 32, and the other direction's by 0.02 eV on average (1% of the mean value), and by over 0.1 eV in 3 of 32. In tests, mostly of metals' grain boundaries, a new search in a cell of about twice the area changed the easiest direction's value by 0.15 eV on average (8% of the mean value), and by over 0.1 eV in 7 of 12, and the other direction's by 0.13 eV on average (6% of the mean value), and by over 0.1 eV in 3 of 11. One ordered boundary or interface at 0 K isn't a real one, which is more disordered and has many routes.", "lab_check": "This sort missed its lab check, of activation energies in metals. Differences between guests in one metal were off by 0.41 eV, or 148% of their measured size. Differences between metals' self-diffusion were off by 0.50 eV, or 54% of their measured size. Most guests' measurements are of the triple product, which includes segregation, and were compared with the route's top over the guest in the perfect crystal. The median of three of our higher-energy boundaries stood for a polycrystal. Each was taken in its easiest direction, though a real polycrystal needs the harder ones too.", "clean_boundary": {"method": "r²SCAN", "crystal": "bcc", "sigma": 5, "disorientation_deg": 36.87, "energy_J_m2": 1.189, "excess_volume_A": 0.21, "work_of_separation_J_m2": 3.65, "roomiest_hole_radius_A": 2.06, "roomiest_hole_radius_in_the_bulk_A": 1.85, "repeat_in_coincidence_cells": 1, "found_by": "A search of 3,073 trials on interatomic potentials, ranked by the learned PET-MAD, varied the grains' slide, the boundary's number of atoms and its repeat, at the crystal's composition. r²SCAN relaxed the lowest candidates, and this is the lowest of those that ended soundly, or the simplest that ties with it. Another form lies within 3% of its energy."}, "doubts": ["Some of these results are doubtful; see the notes after them."], "in_the_perfect_crystal": [{"defect": "O on a site", "searched": {"PET-MAD": {"starts": 5, "forms": 1}, "r²SCAN": {"forms": 1}}, "forms": [{"form": "A", "O": {"neighbours_A": {"Nb": [2.12, 2.16, 2.16, 2.16, 2.16]}, "next_atom_beyond_those_A": 3.7, "Voronoi_volume_A3": 13.8, "from_the_nearest_Nb_site_A": 1.62, "Bader_charge_e": -1.34}, "over_the_lowest_form_eV": {"r²SCAN": 0.0}}], "lowest_form_over_the_lowest_state_of_O_here_eV": {"r²SCAN": 2.05, "PBEsol": 1.99, "RPBE": 1.83}}, {"defect": "O as an interstitial", "searched": {"PET-MAD": {"starts": 18, "forms": 1, "paths": 10}, "r²SCAN": {"forms": 1, "paths": 1}}, "forms": [{"form": "A", "O": {"neighbours_A": {"Nb": [2.05, 2.05, 2.26, 2.26, 2.26, 2.27]}, "next_atom_beyond_those_A": 3.7, "Voronoi_volume_A3": 10.5, "Bader_charge_e": -1.39}, "over_the_lowest_form_eV": {"r²SCAN": 0.0}}], "lowest_form_over_the_lowest_state_of_O_here_eV": {"r²SCAN": 0.0, "PBEsol": 0.0, "RPBE": 0.0}, "main_hops": [{"hop": 1, "between_forms": ["A", "A"], "atoms_that_move_A": [["O", 1.65]], "O_at_the_top": {"neighbours_A": {"Nb": [2.04, 2.04, 2.04, 2.04]}, "next_atom_beyond_those_A": 3.05, "Voronoi_volume_A3": 11.6, "Bader_charge_e": -1.34}, "top_over_its_two_ends_eV": {"r²SCAN": [1.1, 1.1]}, "top_over_the_lowest_form_eV": {"r²SCAN": 1.1}}], "lowest_route_in_any_direction": {"hops_in_a_repeat": 2, "repeat_A": 3.3, "highest_hop": 1, "migration_barrier_eV": {"r²SCAN": 1.1, "PBEsol": 1.08, "RPBE": 0.93}}}], "at_the_boundary": [{"defect": "O on a site", "searched": {"PET-MAD": {"starts": 20, "forms": 5}, "r²SCAN": {"forms": 3}}, "forms": [{"form": "A", "O": {"height_A": 4.03, "neighbours_A": {"Nb": [2.13, 2.15, 2.22, 2.25, 2.25, 2.28]}, "next_atom_beyond_those_A": 3.52, "Voronoi_volume_A3": 11.0, "from_the_nearest_Nb_site_A": 1.43, "Bader_charge_e": -1.38}, "over_the_lowest_form_eV": {"r²SCAN": 0.0}}, {"form": "B", "O": {"height_A": 1.09, "neighbours_A": {"Nb": [2.11, 2.16, 2.17, 2.17, 2.26]}, "next_atom_beyond_those_A": 2.9, "Voronoi_volume_A3": 12.8, "from_the_nearest_Nb_site_A": 1.39, "Bader_charge_e": -1.35}, "over_the_lowest_form_eV": {"r²SCAN": 0.14}}], "lowest_form_over_the_lowest_state_of_O_here_eV": {"r²SCAN": 1.16, "PBEsol": 1.17, "RPBE": 1.2}}, {"defect": "O as an interstitial", "searched": {"PET-MAD": {"starts": 84, "forms": 20, "paths": 544}, "r²SCAN": {"forms": 6, "paths": 4, "further_tops_looked_at": 8}}, "forms": [{"form": "A", "O": {"height_A": 1.27, "neighbours_A": {"Nb": [2.07, 2.09, 2.14, 2.15, 2.17]}, "next_atom_beyond_those_A": 3.51, "Voronoi_volume_A3": 12.4, "Bader_charge_e": -1.36}, "over_the_lowest_form_eV": {"r²SCAN": 0.0}}, {"form": "B", "O": {"height_A": 0.7, "neighbours_A": {"Nb": [2.08, 2.11, 2.16, 2.16, 2.34]}, "next_atom_beyond_those_A": 3.28, "Voronoi_volume_A3": 12.6, "Bader_charge_e": -1.34}, "over_the_lowest_form_eV": {"r²SCAN": 0.16}}, {"form": "C", "O": {"height_A": 0.31, "neighbours_A": {"Nb": [2.14, 2.18, 2.27, 2.33, 2.4, 2.47, 2.52]}, "next_atom_beyond_those_A": 3.27, "Voronoi_volume_A3": 11.4, "Bader_charge_e": -1.36}, "over_the_lowest_form_eV": {"r²SCAN": 0.23}}], "lowest_form_over_the_lowest_state_of_O_here_eV": {"r²SCAN": 0.0, "PBEsol": 0.0, "RPBE": 0.0}, "main_hops": [{"hop": 1, "between_forms": ["B", "C"], "atoms_that_move_A": [["O", 1.65]], "O_at_the_top": {"height_A": 0.13, "neighbours_A": {"Nb": [2.1, 2.12, 2.14, 2.16, 2.21]}, "next_atom_beyond_those_A": 3.27, "Voronoi_volume_A3": 12.1, "Bader_charge_e": -1.36}, "top_over_its_two_ends_eV": {"r²SCAN": [0.27, 0.2]}, "top_over_the_lowest_form_eV": {"r²SCAN": 0.43}}, {"hop": 2, "between_forms": ["B", "C"], "atoms_that_move_A": [["O", 1.48]], "O_at_the_top": {"height_A": 0.4, "neighbours_A": {"Nb": [2.11, 2.18, 2.21, 2.21, 2.21]}, "next_atom_beyond_those_A": 3.11, "Voronoi_volume_A3": 12.4, "Bader_charge_e": -1.35}, "top_over_its_two_ends_eV": {"r²SCAN": [0.32, 0.25]}, "top_over_the_lowest_form_eV": {"r²SCAN": 0.48}}], "lowest_route_along_[001]": {"hops_in_a_repeat": 4, "repeat_A": {"[001]": 1.65, "[1-30]": 5.22}, "highest_hop": 2, "migration_barrier_eV": {"r²SCAN": 0.48, "PBEsol": 0.42, "RPBE": 0.46}}, "lowest_route_along_[1-30]": {"hops_in_a_repeat": 4, "repeat_A": {"[001]": 1.65, "[1-30]": 5.22}, "highest_hop": 2, "migration_barrier_eV": {"r²SCAN": 0.48, "PBEsol": 0.42, "RPBE": 0.46}}}], "result": {"in the perfect crystal": {"carried_in_r²SCAN_by": "O as an interstitial", "activation_energy_eV": {"r²SCAN": 1.1, "PBEsol": 1.08, "RPBE": 0.93}}, "along [001]": {"carried_in_r²SCAN_by": "O as an interstitial", "activation_energy_eV": {"r²SCAN": 0.48, "PBEsol": 0.42, "RPBE": 0.46}}, "along [1-30]": {"carried_in_r²SCAN_by": "O as an interstitial", "activation_energy_eV": {"r²SCAN": 0.48, "PBEsol": 0.42, "RPBE": 0.46}}, "segregation_energy_eV_negative_if_bound": {"r²SCAN": -0.1, "PBEsol": -0.21, "RPBE": -0.25}, "easiest_top_over_the_lowest_state_in_the_perfect_crystal_eV": {"r²SCAN": 0.38, "PBEsol": 0.21, "RPBE": 0.21}, "easiest_direction_less_the_perfect_crystal_eV": {"r²SCAN": -0.63, "PBEsol": -0.66, "RPBE": -0.46}, "agreement": "The methods agree on the sign. In r²SCAN, PBEsol and RPBE the activation energy is lower along the boundary. They span 0.20 eV, or 30% of the largest.", "with_the_segregation_energy_counted": {"about": "That difference plus the segregation energy is the change in the activation energy of the flux of O, while it's dilute and in equilibrium with the perfect crystal. A strongly bound one soon fills its sites, and then gains less.", "easiest_direction_less_the_perfect_crystal_eV": {"r²SCAN": -0.73, "PBEsol": -0.87, "RPBE": -0.71}, "agreement": "The methods agree on the sign. In r²SCAN, PBEsol and RPBE that flux has a lower activation energy along the boundary. They span 0.16 eV, or 18% of the largest."}, "log10_rates": {"about": "The common logarithm of (kT/h) exp(−E/kT), per second, with that activation energy as E. The prefactor is assumed, and entropies and correlation are left out, so it may be off by a few powers of ten.", "at_100_C": {"easiest direction": {"r²SCAN": 6.4, "PBEsol": 7.2, "RPBE": 6.7, "spread": 0.8}, "perfect crystal": {"r²SCAN": -2.0, "PBEsol": -1.7, "RPBE": 0.3, "spread": 2.3}}, "at_400_C": {"easiest direction": {"r²SCAN": 9.6, "PBEsol": 10.0, "RPBE": 9.7, "spread": 0.4}, "perfect crystal": {"r²SCAN": 4.9, "PBEsol": 5.1, "RPBE": 6.2, "spread": 1.3}}}}, "structures": {"of": "O as an interstitial, at the boundary, relaxed in r²SCAN", "cell_A": [[8.2586, 5.2232, 0.0], [-8.2586, 5.2232, 0.0], [0.0, 0.0, 29.6708]], "boundary_at_z_A": 14.84, "symbols": "Nb Nb Nb Nb Nb Nb Nb Nb Nb Nb Nb Nb Nb Nb Nb Nb Nb Nb Nb Nb Nb Nb Nb Nb Nb Nb Nb Nb Nb Nb Nb Nb Nb Nb Nb Nb Nb Nb Nb Nb Nb Nb Nb Nb Nb Nb Nb Nb Nb Nb Nb Nb Nb Nb Nb Nb Nb Nb Nb Nb Nb Nb Nb Nb Nb Nb Nb Nb Nb Nb Nb Nb Nb Nb Nb Nb Nb Nb Nb Nb Nb Nb Nb Nb Nb Nb Nb Nb Nb Nb Nb Nb Nb Nb Nb Nb Nb Nb Nb Nb Nb Nb Nb Nb Nb Nb Nb Nb Nb Nb Nb Nb Nb Nb Nb Nb Nb Nb Nb Nb Nb Nb Nb Nb Nb Nb Nb Nb Nb Nb Nb Nb Nb Nb Nb Nb Nb Nb Nb Nb O", "lowest_form_A": [[-3.14, 6.04, 0.52], [-1.2, 8.1, 1.77], [-2.02, 5.48, 27.9], [-2.32, 8.65, 29.15], [0.16, 6.04, 0.52], [2.11, 8.1, 1.77], [1.28, 5.48, 27.9], [0.99, 8.65, 29.15], [1.81, 0.82, 0.52], [3.76, 2.87, 1.77], [2.93, 0.26, 27.9], [2.64, 3.43, 29.15], [3.46, 6.04, 0.52], [5.41, 8.1, 1.77], [4.59, 5.48, 27.9], [4.29, 8.65, 29.15], [6.77, 6.04, 0.52], [8.72, 8.1, 1.77], [7.89, 5.48, 27.9], [7.59, 8.65, 29.15], [-2.87, 10.18, 2.68], [-2.87, 7.02, 3.76], [-1.16, 9.14, 4.8], [-4.45, 6.02, 5.84], [-2.75, 8.1, 6.89], [-1.06, 10.18, 7.92], [-1.03, 7.06, 8.97], [-2.65, 9.16, 10.01], [-2.62, 6.04, 11.04], [-0.99, 8.04, 12.16], [-2.59, 10.13, 12.99], [-2.52, 6.8, 14.36], [-2.35, 9.64, 15.52], [-4.01, 7.53, 16.58], [-2.33, 5.5, 17.56], [-2.29, 8.65, 18.6], [-3.91, 6.52, 19.67], [-0.58, 9.64, 20.71], [-2.2, 7.58, 21.75], [-3.82, 5.49, 22.77], [-3.8, 8.62, 23.83], [-2.12, 6.52, 24.88], [-2.12, 9.63, 25.91], [-3.74, 7.58, 26.98], [0.43, 10.19, 2.68], [0.44, 7.02, 3.76], [2.14, 9.14, 4.8], [-1.14, 6.0, 5.84], [0.56, 8.11, 6.89], [2.24, 10.22, 7.92], [2.27, 7.1, 8.96], [0.64, 9.17, 10.02], [0.65, 6.1, 11.0], [2.35, 8.13, 12.18], [0.66, 10.14, 13.02], [0.74, 6.77, 14.39], [0.92, 9.58, 15.53], [-0.72, 7.55, 16.55], [0.99, 5.48, 17.54], [1.01, 8.62, 18.59], [-0.6, 6.52, 19.66], [2.72, 9.64, 20.71], [1.11, 7.57, 21.74], [-0.52, 5.49, 22.77], [-0.5, 8.62, 23.83], [1.18, 6.52, 24.88], [1.18, 9.63, 25.91], [-0.43, 7.58, 26.98], [2.08, 4.96, 2.68], [2.09, 1.8, 3.77], [3.79, 3.92, 4.79], [0.51, 0.79, 5.84], [2.2, 2.89, 6.91], [3.89, 4.97, 7.91], [3.92, 1.86, 8.99], [2.29, 3.95, 10.0], [2.33, 0.82, 11.04], [3.96, 2.86, 12.18], [2.35, 5.25, 12.92], [2.44, 1.4, 14.47], [2.63, 4.28, 15.48], [0.92, 2.3, 16.6], [2.62, 0.25, 17.58], [2.67, 3.4, 18.59], [1.04, 1.29, 19.67], [4.38, 4.43, 20.7], [2.76, 2.35, 21.75], [1.13, 0.26, 22.78], [1.15, 3.39, 23.83], [2.84, 1.3, 24.88], [2.84, 4.41, 25.91], [1.22, 2.36, 26.98], [3.73, 10.19, 2.68], [3.74, 7.02, 3.76], [5.44, 9.14, 4.79], [2.16, 6.02, 5.83], [3.85, 8.12, 6.89], [5.53, 10.18, 7.92], [5.58, 7.07, 8.97], [3.96, 9.17, 10.02], [4.01, 6.1, 11.0], [5.7, 8.04, 12.17], [4.05, 10.16, 12.99], [4.15, 6.77, 14.37], [4.23, 9.59, 15.51], [2.58, 7.52, 16.53], [4.27, 5.5, 17.55], [4.31, 8.63, 18.58], [2.7, 6.52, 19.64], [6.03, 9.65, 20.7], [4.41, 7.58, 21.74], [2.78, 5.49, 22.77], [2.8, 8.62, 23.82], [4.49, 6.52, 24.88], [4.49, 9.63, 25.91], [2.87, 7.58, 26.98], [7.04, 10.19, 2.68], [7.04, 7.02, 3.76], [8.74, 9.14, 4.8], [5.47, 6.01, 5.84], [7.16, 8.1, 6.9], [8.84, 10.19, 7.92], [8.87, 7.08, 9.0], [7.24, 9.15, 10.03], [7.28, 6.04, 11.04], [9.02, 8.08, 12.23], [7.32, 10.13, 13.0], [7.41, 6.78, 14.37], [7.49, 9.64, 15.55], [5.88, 7.56, 16.55], [7.57, 5.5, 17.57], [7.62, 8.65, 18.59], [6.0, 6.53, 19.66], [9.33, 9.65, 20.7], [7.71, 7.58, 21.74], [6.08, 5.49, 22.78], [6.11, 8.62, 23.83], [7.79, 6.52, 24.88], [7.79, 9.63, 25.91], [6.17, 7.58, 26.98], [2.39, 3.26, 13.57]], "top_of_the_easiest_route_A": [[-3.14, 6.04, 0.52], [-1.2, 8.1, 1.77], [-2.02, 5.48, 27.9], [-2.32, 8.65, 29.15], [0.16, 6.04, 0.52], [2.11, 8.1, 1.77], [1.28, 5.48, 27.9], [0.99, 8.65, 29.15], [1.81, 0.82, 0.52], [3.76, 2.87, 1.77], [2.93, 0.26, 27.9], [2.64, 3.43, 29.15], [3.46, 6.04, 0.52], [5.41, 8.1, 1.77], [4.59, 5.48, 27.9], [4.29, 8.65, 29.15], [6.77, 6.04, 0.52], [8.72, 8.1, 1.77], [7.89, 5.48, 27.9], [7.59, 8.65, 29.15], [-2.89, 10.19, 2.69], [-2.9, 7.02, 3.77], [-1.21, 9.14, 4.79], [-4.52, 6.01, 5.86], [-2.85, 8.1, 6.91], [-1.19, 10.18, 7.92], [-1.18, 7.06, 8.97], [-2.83, 9.15, 10.02], [-2.84, 6.06, 11.1], [-1.15, 8.12, 12.12], [-2.85, 10.21, 13.04], [-2.35, 6.95, 14.32], [-1.69, 9.64, 15.36], [-3.76, 7.53, 16.54], [-2.04, 5.48, 17.54], [-2.03, 8.63, 18.58], [-3.7, 6.53, 19.63], [-0.4, 9.65, 20.69], [-2.05, 7.57, 21.74], [-3.7, 5.48, 22.77], [-3.71, 8.62, 23.82], [-2.06, 6.52, 24.87], [-2.08, 9.62, 25.91], [-3.72, 7.57, 26.98], [0.42, 10.19, 2.69], [0.4, 7.02, 3.76], [2.08, 9.14, 4.8], [-1.22, 6.01, 5.85], [0.45, 8.11, 6.9], [2.12, 10.2, 7.95], [2.13, 7.06, 8.96], [0.48, 9.17, 10.03], [0.48, 6.06, 11.01], [2.13, 8.11, 12.13], [0.38, 10.16, 13.1], [0.79, 7.0, 14.34], [1.62, 9.61, 15.36], [-0.41, 7.56, 16.59], [1.26, 5.48, 17.53], [1.28, 8.65, 18.61], [-0.4, 6.54, 19.64], [2.92, 9.65, 20.7], [1.25, 7.56, 21.75], [-0.4, 5.49, 22.77], [-0.41, 8.62, 23.82], [1.25, 6.52, 24.88], [1.22, 9.62, 25.91], [-0.41, 7.58, 26.98], [2.07, 4.96, 2.69], [2.06, 1.8, 3.77], [3.74, 3.92, 4.8], [0.44, 0.79, 5.85], [2.11, 2.88, 6.91], [3.76, 4.96, 7.91], [3.78, 1.85, 9.02], [2.12, 3.92, 10.0], [2.15, 0.84, 11.15], [3.79, 2.89, 12.24], [2.0, 5.01, 12.98], [1.98, 1.85, 14.28], [3.04, 4.44, 15.33], [1.18, 2.35, 16.69], [2.94, 0.24, 17.55], [2.94, 3.42, 18.59], [1.26, 1.31, 19.66], [4.56, 4.43, 20.67], [2.91, 2.34, 21.74], [1.25, 0.26, 22.77], [1.25, 3.39, 23.82], [2.9, 1.3, 24.87], [2.88, 4.4, 25.91], [1.24, 2.35, 26.98], [3.72, 10.19, 2.69], [3.7, 7.02, 3.76], [5.38, 9.14, 4.8], [2.08, 6.01, 5.84], [3.75, 8.11, 6.9], [5.41, 10.2, 7.94], [5.42, 7.05, 8.96], [3.77, 9.16, 10.05], [3.79, 6.03, 11.03], [5.36, 8.1, 12.1], [3.7, 10.14, 13.14], [3.97, 7.02, 14.31], [4.97, 9.53, 15.36], [2.91, 7.56, 16.63], [4.56, 5.42, 17.5], [4.58, 8.64, 18.64], [2.91, 6.52, 19.64], [6.22, 9.66, 20.7], [4.56, 7.55, 21.75], [2.9, 5.48, 22.77], [2.89, 8.61, 23.82], [4.55, 6.52, 24.87], [4.53, 9.62, 25.91], [2.89, 7.58, 26.98], [7.02, 10.19, 2.69], [7.01, 7.02, 3.76], [8.69, 9.14, 4.79], [5.39, 6.01, 5.84], [7.05, 8.1, 6.89], [8.71, 10.18, 7.9], [8.74, 7.04, 8.98], [7.06, 9.14, 10.0], [7.08, 6.04, 11.06], [8.68, 8.11, 12.1], [7.02, 10.15, 13.01], [7.14, 7.09, 14.26], [8.11, 9.63, 15.33], [6.2, 7.52, 16.66], [7.89, 5.45, 17.54], [7.88, 8.66, 18.64], [6.2, 6.52, 19.65], [9.52, 9.66, 20.69], [7.87, 7.56, 21.76], [6.2, 5.48, 22.77], [6.2, 8.61, 23.83], [7.86, 6.52, 24.88], [7.83, 9.63, 25.91], [6.2, 7.58, 26.98], [-4.32, 7.86, 14.43]]}, "notes_on_the_results": {"doubts": ["For O as an interstitial, at the boundary: in its lowest form the two sides have sheared by 0.5 Å, which one defect couldn't do to a wide boundary, so its energy depends on the cell's coverage."]}, "run_times": ["search for forms and paths on the learned potential PET-MAD, 13 runs (128 to 141 atoms): 1 to 888 s each on 8 vCPUs (AMD EPYC, AMD EPYC 9755, Intel Xeon).", "search for forms and paths on the learned potential PET-MAD, 2 runs (140 to 141 atoms): 18 to 1,804 s each on 16 vCPUs (AMD EPYC 9755, Intel Xeon).", "force constants on the learned potential PET-MAD, from which DFT's optimiser starts, 7 runs (140 to 141 atoms): 43 to 106 s each on 8 vCPUs (AMD EPYC, AMD EPYC 9755, Intel Xeon).", "r²SCAN relaxations of forms, paths and saddles in the DFT code, 9 runs (140 to 141 atoms): 20 to 174 s each on one H100.", "r²SCAN single point, with a search for lower electronic states, in the DFT code, 11 runs (128 to 141 atoms): 37 to 63 s each on one H100.", "PBEsol stresses of the perfect crystal, for its lattice, in the DFT code (1 atoms): 9 s on 16 vCPUs (AMD EPYC).", "PBEsol single point, with a search for lower electronic states, in the DFT code, 10 runs (128 to 141 atoms): 16 to 37 s each on one H100.", "RPBE stresses of the perfect crystal, for its lattice, in the DFT code (1 atoms): 7 s on 16 vCPUs (AMD EPYC).", "RPBE single point, with a search for lower electronic states, in the DFT code, 10 runs (128 to 141 atoms): 19 to 32 s each on one H100.", "r²SCAN relaxations of forms, paths and saddles in the DFT code, 2 runs (128 to 129 atoms): 313 to 500 s each on 8 vCPUs (AMD EPYC, AMD EPYC 9755).", "r²SCAN single point, with a search for lower electronic states, in the DFT code (128 atoms): 755 s on 16 vCPUs (AMD EPYC 9755).", "r²SCAN relaxations of forms, paths and saddles in the DFT code, in which at least one calculation stopped for want of memory: 556 s on 8 vCPUs (AMD EPYC 9755).", "r²SCAN relaxations of forms, paths and saddles in the DFT code (129 atoms): 552 s on 16 vCPUs (AMD EPYC 9755)."]}